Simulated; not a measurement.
{"material": "R-3m KLaO₂(10-14) on Cm AlGa₃N₄(010) [wurtzite (11-20)]", "family": "junctions of semiconductors and insulators", "design": {"substrate": "AlGa3N4", "film": "KLaO2", "fit": 1}, "method": "One abrupt interface between two stoichiometric slabs in vacuum, at 0 K, with the film strained to the substrate. Indices are on the axes of each space group's standard setting. Each crystal was relaxed beforehand in r²SCAN+rVV10 in VASP. The learned potential PET-MAD ranked its faces and endings, and with D3 chose the arrangement, and but for magnetic metals and some other magnets set the film's thinning and inner displacements and each slab's far face, which DFT holds as they are. r²SCAN+rVV10 in our DFT code (PAW, 480 eV, dipole correction) relaxed up to 6 Å on each side of the interface, and the same atoms of each slab alone, for up to three pairs of endings. The values are those of the pair with the highest work of separation less the cost of its two cuts, which is the potential's less what the bare slabs gain in DFT. Band edges are those of the unstrained bulk crystals in HSE06, plus any spin–orbit shift from r²SCAN in VASP, lined up by the atoms' potentials in each slab's middle, and followed to the interface along any field there.", "check_against_measurements": {"summary": "The valence offsets were compared with published measurements on 103 pairs, whatever face was measured, and the conduction offsets on 40, many of them derived from measured gaps. They were 0.91 and 0.93 eV off (root mean square). Half of the valence offsets were within 0.38 eV, but 19 missed by over 1 eV, and the worst by 3.9 eV. Sorted afterwards, those with a face that is said to be made neutral by a partly filled plane, or with a warning of a field, did no better than predicting no change, and those with a gap of over 6 eV were about 1.2 eV off. The work and the dipole are unchecked. About a fifth of the library was added after this comparison: most of its magnets, ordered alloys and semimetals, every crystal of over 24 atoms, and those with Pr, Nd or a noble gas.", "properties": {"valence offset": {"bar": "missed, with a mean error in a change of 0.92 eV, against a bar of 0.35 and 1.76 for predicting no change", "least_change_taken_as_resolved": "0.95 eV"}, "conduction offset": {"bar": "missed, with a mean error in a change of 0.70 eV, against a bar of 0.35 and 1.42 for predicting no change", "least_change_taken_as_resolved": "0.95 eV"}}}, "known_limit": "Our DFT code often warns that a k-mesh, which is shifted off Γ, lacks the crystal's symmetry. For 107 bulk crystals with that warning, the HSE06 gaps were within 0.1 eV of VASP's. Its effect on the slabs is untested.", "warnings": ["AlGa₃N₄ is a small ordered cell, which stands for a crystal whose mixed atoms are usually disordered. Its gap and band edges may differ from a random one's by a few tenths of an eV.", "Nothing tests how far the two crystals would react in time, or whether this interface could be grown. Other faces, endings or oxygen contents can give very different values."], "substrate": {"formula": "AlGa3N4", "space_group": "Cm", "lattice_lengths_A": [11.642, 3.161, 5.475], "face": "(010)", "cells_in_the_ending": 1, "outer_planes_before_relaxing": "AlGa₃N₄, AlGa₃N₄ at 1.6 Å", "on_the_relaxed_bare_face": "each element's outermost atom lies at a depth of 0.0 Å for N, 0.2 Å for Ga and 0.3 Å for Al", "hse06_gap_eV": 3.73, "r2scan_rvv10_gap_without_spin_orbit_coupling_eV": 2.87, "spin_orbit_coupling_included": true, "bare_ionisation_energy_eV": 6.68, "bare_electron_affinity_eV": 2.95}, "film": {"formula": "KLaO2", "space_group": "R-3m", "lattice_lengths_A": [3.703, 3.703, 18.497], "face": "(10-14)", "cells_in_the_ending": 1, "outer_planes_before_relaxing": "KLaO, O at 0.4 Å, KLaO at 2.8 Å", "on_the_relaxed_bare_face": "each element's outermost atom lies at a depth of 0.0 Å for K, 0.1 Å for O and 0.1 Å for La", "note": "The lattice lengths are the unstrained crystal's, and the bare levels the strained film's.", "hse06_gap_eV": 5.13, "r2scan_rvv10_gap_without_spin_orbit_coupling_eV": 4.18, "spin_orbit_coupling_included": true, "bare_ionisation_energy_eV": 4.75, "bare_electron_affinity_eV": -0.38}, "fit": "4 cells of KLaO₂(10-14) on 2 of AlGa₃N₄(010), with [04-4-1] along [101], in 112.5 Å² and 304 atoms; the film is strained by +3.9% and −2.6% in the plane and −0.1% along its normal", "values": {"valence_offset_eV": -1.64, "conduction_offset_eV": -0.24, "work_of_separation_J_per_m2": 1.82, "shortest_distance_across_A": 1.84, "interface_dipole_eV": -3.58, "alignment": "staggered (type II), with the lower conduction edge in KLaO₂ and the higher valence edge in AlGa₃N₄"}, "standard_errors": {}, "definitions": {"valence_offset_eV": "The film's valence edge less the substrate's.", "conduction_offset_eV": "The film's conduction edge less the substrate's.", "work_of_separation_J_per_m2": "The energy to part the interface into two relaxed slabs, with the film still strained.", "shortest_distance_across_A": "The shortest distance between an atom of the substrate and one of the film.", "interface_dipole_eV": "How far joining raises the film's levels against the substrate's, from where a common vacuum level puts them."}, "search": ["the learned potential PET-MAD, with D3's dispersion, relaxed 32 placings, and has a work of separation of 1.81 J/m² for this one", "AlGa₃N₄ ends, before relaxing and in one cell of its face, in AlGa₃N₄, AlGa₃N₄ at 1.6 Å", "KLaO₂ ends, before relaxing and in one cell of its face, in KLaO, O at 0.4 Å, KLaO at 2.8 Å", "AlGa₃N₄'s indices are on its ordered cell's axes, and its (010) is the (11-20) face of its parent wurtzite"], "other_endings": [], "bonding": "shortest distance across 1.84 Å (O–Al, the film's atom first); contacts within 1.17 times their covalent radii and 0.7 Å of both atoms' shortest: O–Al 1.8 per nm² at 1.84–1.89 Å, O–Ga 2.7 per nm² at 1.98–2.00 Å, La–N 3.6 per nm² at 2.37–2.44 Å, K–N 3.6 per nm² at 2.50–2.55 Å", "structure": {"cell_A": [[0.001, 10.274, 0.0], [-10.951, 0.0, 0.0], [0.0, 0.0, 50.4]], "symbols": "Ga Ga Ga Al N N N N Ga Ga Ga Al N N N N Ga Ga Ga Al N N N N Ga Ga Ga Al N N N N Ga Ga Ga Al N N N N Ga Ga Ga Al N N N N Ga Ga Ga Al N N N N Ga Ga Ga Al N N N N Ga Ga Ga Al N N N N Ga Ga Ga Al N N N N Ga Ga Ga Al N N N N Ga Ga Ga Al N N N N Ga Ga Ga Al N N N N Ga Ga Ga Al N N N N Ga Ga Ga Al N N N N Ga Ga Ga Al N N N N Ga Ga Ga Al N N N N Ga Ga Ga Al N N N N Ga Ga Ga Al N N N N Ga Ga Ga Al N N N N Ga Ga Ga Al N N N N Ga Ga Ga Al N N N N Ga Ga Ga Al N N N N Ga Ga Ga Al N N N N O K La O O K La O O K La O O K La O O K La O O K La O O K La O O K La O O K La O O K La O O K La O O K La O O K La O O K La O O K La O O K La O O K La O O K La O O K La O O K La O O K La O O K La O O K La O O K La O O K La O O K La O O K La O O K La O", "substrate_atoms": 192, "positions_from_the_learned_potential_A": [[-2.94, 5.03, 7.66], [-4.39, 2.45, 7.67], [-2.92, 10.17, 7.66], [-4.38, 7.61, 7.69], [-2.72, 3.22, 7.52], [-4.6, 0.65, 7.41], [-2.76, 8.36, 7.46], [-4.57, 5.85, 7.45], [-0.03, 0.0, 8.98], [-1.81, 7.72, 8.99], [-5.49, 5.15, 8.98], [-1.81, 2.59, 9.01], [-5.44, 8.32, 9.04], [-1.83, 5.78, 9.02], [-0.04, 3.2, 9.03], [-1.83, 0.69, 9.02], [-2.74, 5.14, 10.63], [-4.56, 2.58, 10.64], [-2.74, 0.01, 10.64], [-4.55, 7.72, 10.64], [-2.69, 3.17, 10.62], [-4.58, 0.63, 10.6], [-2.76, 8.34, 10.61], [-4.57, 5.81, 10.6], [0.0, 10.27, 12.19], [-1.82, 7.72, 12.19], [-5.47, 5.16, 12.19], [-1.82, 2.59, 12.19], [-5.43, 8.31, 12.19], [-1.82, 5.77, 12.19], [-0.03, 3.21, 12.19], [-1.82, 0.69, 12.19], [-2.74, 5.14, 13.77], [-4.56, 2.58, 13.77], [-2.73, 0.02, 13.77], [-4.56, 7.72, 13.77], [-2.7, 3.17, 13.77], [-4.56, 0.64, 13.77], [-2.77, 8.34, 13.77], [-4.55, 5.83, 13.77], [0.0, 10.27, 15.35], [-1.82, 7.72, 15.35], [-5.47, 5.16, 15.35], [-1.82, 2.59, 15.35], [-5.43, 8.31, 15.35], [-1.82, 5.77, 15.35], [-0.03, 3.21, 15.35], [-1.82, 0.69, 15.35], [-2.74, 5.14, 16.93], [-4.56, 2.58, 16.93], [-2.73, 0.02, 16.93], [-4.56, 7.72, 16.93], [-2.7, 3.17, 16.93], [-4.56, 0.64, 16.93], [-2.77, 8.34, 16.93], [-4.55, 5.83, 16.93], [0.0, 10.27, 18.51], [-1.82, 7.72, 18.51], [-5.47, 5.16, 18.51], [-1.82, 2.59, 18.51], [-5.43, 8.31, 18.51], [-1.82, 5.77, 18.51], [-0.03, 3.21, 18.51], [-1.82, 0.69, 18.51], [-2.73, 5.13, 20.09], [-4.56, 2.58, 20.09], [-2.73, 0.03, 20.09], [-4.56, 7.73, 20.08], [-2.7, 3.17, 20.1], [-4.56, 0.64, 20.1], [-2.78, 8.35, 20.08], [-4.55, 5.83, 20.08], [-10.95, 0.01, 21.63], [-1.82, 7.72, 21.62], [-5.48, 5.15, 21.62], [-1.82, 2.59, 21.68], [-5.44, 8.32, 21.64], [-1.82, 5.78, 21.66], [-0.03, 3.21, 21.66], [-1.82, 0.69, 21.66], [-2.74, 5.1, 23.24], [-4.56, 2.58, 23.24], [-2.74, 0.05, 23.26], [-4.59, 7.74, 23.24], [-2.72, 3.17, 23.27], [-4.56, 0.65, 23.29], [-2.8, 8.37, 23.22], [-4.53, 5.84, 23.21], [-0.16, 10.25, 24.55], [-1.72, 7.63, 24.56], [-5.63, 5.09, 24.54], [-1.79, 2.55, 24.85], [-5.48, 8.35, 24.72], [-1.84, 5.8, 24.77], [-0.08, 3.22, 24.76], [-1.81, 0.7, 24.78], [-8.41, 5.03, 7.66], [-9.87, 2.45, 7.67], [-8.39, 10.17, 7.66], [-9.86, 7.61, 7.69], [-8.2, 3.22, 7.52], [-10.07, 0.65, 7.41], [-8.24, 8.36, 7.46], [-10.05, 5.85, 7.45], [-5.5, 0.0, 8.98], [-7.28, 7.72, 8.99], [-0.01, 5.15, 8.98], [-7.29, 2.59, 9.01], [-10.91, 8.32, 9.04], [-7.3, 5.78, 9.02], [-5.52, 3.2, 9.03], [-7.3, 0.69, 9.02], [-8.22, 5.14, 10.63], [-10.03, 2.58, 10.64], [-8.21, 0.01, 10.64], [-10.03, 7.72, 10.64], [-8.17, 3.17, 10.62], [-10.05, 0.63, 10.6], [-8.24, 8.34, 10.61], [-10.04, 5.81, 10.6], [-5.47, 10.27, 12.19], [-7.3, 7.72, 12.19], [-10.94, 5.16, 12.19], [-7.3, 2.59, 12.19], [-10.91, 8.31, 12.19], [-7.3, 5.77, 12.19], [-5.51, 3.21, 12.19], [-7.29, 0.69, 12.19], [-8.21, 5.14, 13.77], [-10.04, 2.58, 13.77], [-8.2, 0.02, 13.77], [-10.03, 7.72, 13.77], [-8.17, 3.17, 13.77], [-10.04, 0.64, 13.77], [-8.25, 8.34, 13.77], [-10.03, 5.83, 13.77], [-5.47, 10.27, 15.35], [-7.3, 7.72, 15.35], [-10.94, 5.16, 15.35], [-7.3, 2.59, 15.35], [-10.91, 8.31, 15.35], [-7.3, 5.77, 15.35], [-5.51, 3.21, 15.35], [-7.29, 0.69, 15.35], [-8.21, 5.14, 16.93], [-10.04, 2.58, 16.93], [-8.2, 0.02, 16.93], [-10.03, 7.72, 16.93], [-8.17, 3.17, 16.93], [-10.04, 0.64, 16.93], [-8.25, 8.34, 16.93], [-10.03, 5.83, 16.93], [-5.47, 10.27, 18.51], [-7.3, 7.72, 18.51], [-10.94, 5.16, 18.51], [-7.3, 2.59, 18.51], [-10.91, 8.31, 18.51], [-7.3, 5.77, 18.51], [-5.51, 3.21, 18.51], [-7.29, 0.69, 18.51], [-8.22, 5.13, 20.09], [-10.03, 2.59, 20.09], [-8.2, 0.02, 20.09], [-10.03, 7.72, 20.08], [-8.17, 3.18, 20.11], [-10.03, 0.64, 20.08], [-8.24, 8.34, 20.1], [-10.03, 5.82, 20.1], [-5.48, 0.0, 21.69], [-7.3, 7.72, 21.69], [-10.94, 5.15, 21.69], [-7.31, 2.59, 21.71], [-10.91, 8.31, 21.65], [-7.31, 5.77, 21.67], [-5.52, 3.21, 21.66], [-7.29, 0.69, 21.66], [-8.23, 5.14, 23.28], [-10.05, 2.61, 23.28], [-8.18, 0.01, 23.25], [-10.01, 7.72, 23.23], [-8.18, 3.18, 23.32], [-10.0, 0.66, 23.22], [-8.25, 8.34, 23.28], [-10.04, 5.84, 23.31], [-5.49, 10.22, 24.83], [-7.25, 7.68, 24.84], [-10.95, 5.08, 24.84], [-7.27, 2.55, 24.88], [-0.01, 8.38, 24.72], [-7.29, 5.8, 24.8], [-5.52, 3.24, 24.76], [-7.28, 0.7, 24.76], [-1.38, 2.4, 42.88], [-1.81, 5.08, 42.99], [-4.5, 7.79, 42.81], [-4.71, 5.31, 42.64], [-7.02, 5.02, 40.49], [-1.83, 2.61, 40.22], [-4.53, 5.15, 40.29], [-2.07, 5.33, 40.04], [-4.41, 5.04, 37.82], [-4.65, 7.77, 37.62], [-1.91, 5.2, 37.62], [-2.16, 2.8, 37.42], [-4.44, 2.5, 35.18], [-4.69, 5.23, 34.99], [-1.95, 2.67, 34.99], [-10.41, 2.83, 34.79], [-1.74, 2.53, 32.55], [-1.99, 5.26, 32.35], [-4.72, 7.84, 32.36], [-4.96, 5.43, 32.16], [-7.3, 5.12, 29.94], [-2.02, 2.71, 29.75], [-4.8, 5.27, 29.73], [-2.29, 5.41, 29.58], [-4.56, 5.13, 27.39], [-7.84, 5.31, 27.2], [-4.82, 2.74, 26.98], [-2.49, 2.96, 26.5], [-9.6, 4.96, 42.88], [-10.02, 7.65, 42.99], [-1.77, 0.08, 42.81], [-1.97, 7.88, 42.64], [-4.29, 7.59, 40.49], [-10.04, 5.17, 40.22], [-1.8, 7.72, 40.29], [-10.29, 7.9, 40.04], [-1.67, 7.6, 37.82], [-1.92, 0.06, 37.62], [-10.12, 7.77, 37.62], [-10.37, 5.37, 37.42], [-1.7, 5.07, 35.18], [-1.95, 7.8, 34.99], [-10.16, 5.23, 34.99], [-7.67, 5.4, 34.79], [-9.95, 5.1, 32.55], [-10.2, 7.83, 32.35], [-1.98, 0.13, 32.36], [-2.23, 8.0, 32.16], [-4.54, 7.69, 29.94], [-10.3, 5.3, 29.74], [-2.04, 7.83, 29.74], [-10.5, 8.0, 29.54], [-1.9, 7.71, 27.37], [-4.73, 7.85, 27.11], [-2.2, 5.31, 27.09], [-10.62, 5.51, 26.74], [-6.86, 7.53, 42.88], [-7.28, 10.22, 42.99], [-9.98, 2.65, 42.81], [-10.19, 0.17, 42.64], [-1.55, 10.16, 40.49], [-7.3, 7.74, 40.22], [-10.01, 0.01, 40.29], [-7.55, 0.19, 40.04], [-9.88, 10.17, 37.82], [-10.13, 2.63, 37.62], [-7.39, 0.06, 37.62], [-7.63, 7.94, 37.42], [-9.92, 7.64, 35.18], [-10.16, 0.09, 34.99], [-7.42, 7.8, 34.99], [-4.93, 7.97, 34.79], [-7.21, 7.67, 32.55], [-7.46, 0.13, 32.35], [-10.19, 2.7, 32.36], [-10.44, 0.3, 32.16], [-1.8, 0.0, 29.94], [-7.51, 7.86, 29.72], [-10.28, 0.13, 29.72], [-7.75, 0.37, 29.53], [-10.08, 10.27, 27.36], [-2.36, 0.1, 27.17], [-10.37, 7.88, 27.03], [-7.97, 8.09, 26.63], [-4.12, 10.1, 42.88], [-4.55, 2.51, 42.99], [-7.24, 5.22, 42.81], [-7.45, 2.74, 42.64], [-9.76, 2.45, 40.49], [-4.57, 0.04, 40.22], [-7.27, 2.58, 40.29], [-4.81, 2.76, 40.04], [-7.14, 2.47, 37.82], [-7.39, 5.2, 37.62], [-4.65, 2.63, 37.62], [-4.9, 0.23, 37.42], [-7.18, 10.21, 35.18], [-7.43, 2.66, 34.99], [-4.68, 0.1, 34.99], [-2.19, 0.26, 34.79], [-4.48, 10.24, 32.55], [-4.72, 2.7, 32.35], [-7.46, 5.27, 32.36], [-7.7, 2.87, 32.16], [-9.99, 2.58, 29.93], [-4.83, 0.14, 29.71], [-7.55, 2.72, 29.75], [-5.14, 2.84, 29.48], [-7.51, 2.67, 26.75], [-10.24, 2.72, 27.12], [-7.7, 0.14, 27.02], [-5.14, 0.37, 26.75]], "relaxed_positions_A": [[-2.94, 5.03, 7.66], [-4.39, 2.45, 7.67], [-2.92, 10.17, 7.66], [-4.38, 7.61, 7.69], [-2.72, 3.22, 7.52], [-4.6, 0.65, 7.41], [-2.76, 8.36, 7.46], [-4.57, 5.85, 7.45], [-0.03, 0.0, 8.98], [-1.81, 7.72, 8.99], [-5.49, 5.15, 8.98], [-1.81, 2.59, 9.01], [-5.44, 8.32, 9.04], [-1.83, 5.78, 9.02], [-0.04, 3.2, 9.03], [-1.83, 0.69, 9.02], [-2.74, 5.14, 10.63], [-4.56, 2.58, 10.64], [-2.74, 0.01, 10.64], [-4.55, 7.72, 10.64], [-2.69, 3.17, 10.62], [-4.58, 0.63, 10.6], [-2.76, 8.34, 10.61], [-4.57, 5.81, 10.6], [0.0, 10.27, 12.19], [-1.82, 7.72, 12.19], [-5.47, 5.16, 12.19], [-1.82, 2.59, 12.19], [-5.43, 8.31, 12.19], [-1.82, 5.77, 12.19], [-0.03, 3.21, 12.19], [-1.82, 0.69, 12.19], [-2.74, 5.14, 13.77], [-4.56, 2.58, 13.77], [-2.73, 0.02, 13.77], [-4.56, 7.72, 13.77], [-2.7, 3.17, 13.77], [-4.56, 0.64, 13.77], [-2.77, 8.34, 13.77], [-4.55, 5.83, 13.77], [0.0, 10.27, 15.35], [-1.82, 7.72, 15.35], [-5.47, 5.16, 15.35], [-1.82, 2.59, 15.35], [-5.43, 8.31, 15.35], [-1.82, 5.77, 15.35], [-0.03, 3.21, 15.35], [-1.82, 0.69, 15.35], [-2.74, 5.14, 16.93], [-4.56, 2.58, 16.93], [-2.73, 0.02, 16.93], [-4.56, 7.72, 16.93], [-2.7, 3.17, 16.93], [-4.56, 0.64, 16.93], [-2.77, 8.34, 16.93], [-4.55, 5.83, 16.93], [0.0, 10.27, 18.51], [-1.82, 7.72, 18.51], [-5.47, 5.16, 18.51], [-1.82, 2.59, 18.51], [-5.43, 8.31, 18.51], [-1.82, 5.77, 18.51], [-0.03, 3.21, 18.51], [-1.82, 0.69, 18.51], [-2.73, 5.13, 20.09], [-4.56, 2.58, 20.09], [-2.73, 0.03, 20.09], [-4.56, 7.73, 20.09], [-2.7, 3.17, 20.1], [-4.56, 0.64, 20.1], [-2.77, 8.35, 20.08], [-4.55, 5.83, 20.08], [-10.95, 0.0, 21.64], [-1.82, 7.71, 21.63], [-5.48, 5.15, 21.63], [-1.81, 2.59, 21.69], [-5.44, 8.32, 21.64], [-1.82, 5.77, 21.66], [-0.02, 3.21, 21.66], [-1.81, 0.68, 21.66], [-2.73, 5.1, 23.24], [-4.55, 2.58, 23.24], [-2.73, 0.05, 23.26], [-4.59, 7.74, 23.25], [-2.71, 3.17, 23.27], [-4.55, 0.65, 23.29], [-2.8, 8.37, 23.22], [-4.53, 5.83, 23.22], [-0.14, 10.25, 24.59], [-1.73, 7.63, 24.58], [-5.61, 5.09, 24.57], [-1.79, 2.55, 24.85], [-5.48, 8.34, 24.72], [-1.83, 5.8, 24.77], [-0.07, 3.21, 24.76], [-1.81, 0.7, 24.79], [-8.41, 5.03, 7.66], [-9.87, 2.45, 7.67], [-8.39, 10.17, 7.66], [-9.86, 7.61, 7.69], [-8.2, 3.22, 7.52], [-10.07, 0.65, 7.41], [-8.24, 8.36, 7.46], [-10.05, 5.85, 7.45], [-5.5, 0.0, 8.98], [-7.28, 7.72, 8.99], [-0.01, 5.15, 8.98], [-7.29, 2.59, 9.01], [-10.91, 8.32, 9.04], [-7.3, 5.78, 9.02], [-5.52, 3.2, 9.03], [-7.3, 0.69, 9.02], [-8.22, 5.14, 10.63], [-10.03, 2.58, 10.64], [-8.21, 0.01, 10.64], [-10.03, 7.72, 10.64], [-8.17, 3.17, 10.62], [-10.05, 0.63, 10.6], [-8.24, 8.34, 10.61], [-10.04, 5.81, 10.6], [-5.47, 10.27, 12.19], [-7.3, 7.72, 12.19], [-10.94, 5.16, 12.19], [-7.3, 2.59, 12.19], [-10.91, 8.31, 12.19], [-7.3, 5.77, 12.19], [-5.51, 3.21, 12.19], [-7.29, 0.69, 12.19], [-8.21, 5.14, 13.77], [-10.04, 2.58, 13.77], [-8.2, 0.02, 13.77], [-10.03, 7.72, 13.77], [-8.17, 3.17, 13.77], [-10.04, 0.64, 13.77], [-8.25, 8.34, 13.77], [-10.03, 5.83, 13.77], [-5.47, 10.27, 15.35], [-7.3, 7.72, 15.35], [-10.94, 5.16, 15.35], [-7.3, 2.59, 15.35], [-10.91, 8.31, 15.35], [-7.3, 5.77, 15.35], [-5.51, 3.21, 15.35], [-7.29, 0.69, 15.35], [-8.21, 5.14, 16.93], [-10.04, 2.58, 16.93], [-8.2, 0.02, 16.93], [-10.03, 7.72, 16.93], [-8.17, 3.17, 16.93], [-10.04, 0.64, 16.93], [-8.25, 8.34, 16.93], [-10.03, 5.83, 16.93], [-5.47, 10.27, 18.51], [-7.3, 7.72, 18.51], [-10.94, 5.16, 18.51], [-7.3, 2.59, 18.51], [-10.91, 8.31, 18.51], [-7.3, 5.77, 18.51], [-5.51, 3.21, 18.51], [-7.29, 0.69, 18.51], [-8.21, 5.13, 20.1], [-10.03, 2.59, 20.09], [-8.2, 0.02, 20.09], [-10.03, 7.72, 20.09], [-8.17, 3.18, 20.11], [-10.03, 0.64, 20.08], [-8.24, 8.34, 20.1], [-10.03, 5.82, 20.1], [-5.48, -0.0, 21.69], [-7.3, 7.72, 21.69], [-10.94, 5.15, 21.69], [-7.31, 2.59, 21.71], [-10.91, 8.31, 21.65], [-7.31, 5.77, 21.67], [-5.51, 3.21, 21.66], [-7.29, 0.69, 21.66], [-8.22, 5.14, 23.29], [-10.05, 2.61, 23.28], [-8.18, 0.01, 23.25], [-10.01, 7.72, 23.23], [-8.18, 3.18, 23.32], [-10.0, 0.66, 23.23], [-8.25, 8.34, 23.28], [-10.03, 5.83, 23.31], [-5.49, 10.21, 24.83], [-7.25, 7.68, 24.85], [-10.95, 5.07, 24.85], [-7.27, 2.55, 24.89], [-0.01, 8.38, 24.72], [-7.29, 5.79, 24.82], [-5.52, 3.24, 24.76], [-7.28, 0.7, 24.76], [-1.4, 2.41, 42.88], [-1.82, 5.09, 42.99], [-4.52, 7.8, 42.82], [-4.73, 5.32, 42.65], [-7.04, 5.03, 40.49], [-1.85, 2.62, 40.22], [-4.55, 5.16, 40.29], [-2.09, 5.34, 40.05], [-4.42, 5.05, 37.82], [-4.67, 7.78, 37.62], [-1.93, 5.21, 37.62], [-2.17, 2.81, 37.42], [-4.46, 2.51, 35.19], [-4.71, 5.24, 34.99], [-1.96, 2.68, 34.99], [-10.42, 2.84, 34.79], [-1.76, 2.55, 32.56], [-2.0, 5.28, 32.36], [-4.74, 7.85, 32.36], [-4.98, 5.45, 32.16], [-7.31, 5.12, 29.95], [-2.04, 2.72, 29.74], [-4.81, 5.28, 29.73], [-2.31, 5.42, 29.58], [-4.58, 5.13, 27.38], [-7.85, 5.31, 27.21], [-4.83, 2.74, 26.98], [-2.49, 2.97, 26.5], [-9.61, 4.98, 42.88], [-10.04, 7.66, 42.99], [-1.78, 0.09, 42.82], [-1.99, 7.89, 42.65], [-4.3, 7.6, 40.49], [-10.06, 5.19, 40.22], [-1.81, 7.73, 40.29], [-10.3, 7.91, 40.05], [-1.68, 7.62, 37.82], [-1.93, 0.07, 37.62], [-10.14, 7.78, 37.62], [-10.39, 5.38, 37.42], [-1.72, 5.08, 35.19], [-1.97, 7.81, 34.99], [-10.18, 5.25, 34.99], [-7.68, 5.41, 34.79], [-9.97, 5.11, 32.56], [-10.22, 7.85, 32.36], [-2.0, 0.14, 32.36], [-2.24, 8.01, 32.16], [-4.55, 7.7, 29.94], [-10.31, 5.31, 29.74], [-2.05, 7.84, 29.74], [-10.52, 8.02, 29.53], [-1.91, 7.71, 27.35], [-4.76, 7.86, 27.12], [-2.2, 5.31, 27.09], [-10.61, 5.5, 26.75], [-6.88, 7.54, 42.88], [-7.3, 10.23, 42.99], [-10.0, 2.66, 42.82], [-10.2, 0.18, 42.65], [-1.56, 10.17, 40.49], [-7.32, 7.76, 40.22], [-10.03, 0.03, 40.29], [-7.57, 0.2, 40.05], [-9.9, 10.19, 37.82], [-10.15, 2.64, 37.62], [-7.4, 0.08, 37.62], [-7.65, 7.95, 37.42], [-9.93, 7.65, 35.19], [-10.18, 0.11, 34.99], [-7.44, 7.82, 34.99], [-4.95, 7.98, 34.79], [-7.23, 7.68, 32.56], [-7.48, 0.14, 32.36], [-10.21, 2.71, 32.36], [-10.46, 0.31, 32.16], [-1.81, 0.01, 29.94], [-7.52, 7.87, 29.71], [-10.29, 0.14, 29.72], [-7.78, 0.37, 29.53], [-10.09, 10.28, 27.34], [-2.37, 0.11, 27.18], [-10.37, 7.87, 27.03], [-7.96, 8.1, 26.65], [-4.14, 10.11, 42.88], [-4.56, 2.52, 42.99], [-7.26, 5.23, 42.82], [-7.46, 2.75, 42.65], [-9.78, 2.46, 40.49], [-4.58, 0.05, 40.22], [-7.29, 2.59, 40.29], [-4.83, 2.77, 40.05], [-7.16, 2.48, 37.82], [-7.41, 5.21, 37.62], [-4.67, 2.64, 37.62], [-4.91, 0.24, 37.42], [-7.19, 10.22, 35.19], [-7.44, 2.68, 34.99], [-4.7, 0.11, 34.99], [-2.21, 0.28, 34.79], [-4.49, 10.25, 32.56], [-4.74, 2.71, 32.36], [-7.47, 5.28, 32.36], [-7.72, 2.88, 32.16], [-10.01, 2.59, 29.94], [-4.85, 0.15, 29.7], [-7.56, 2.73, 29.74], [-5.15, 2.85, 29.48], [-7.5, 2.67, 26.76], [-10.26, 2.74, 27.13], [-7.7, 0.14, 27.03], [-5.14, 0.37, 26.76]], "largest_force_eV_per_A": 0.038}, "run_times": ["structure search with the learned potential PET-MAD and D3 (304 atoms): 1,195 s on 16 vCPUs (AMD EPYC).", "r²SCAN+rVV10 potentials and edges of a bulk crystal in our DFT code, 2 runs (4 to 8 atoms): 4 to 8 s each on 16 vCPUs (AMD EPYC, Intel Xeon).", "HSE06 band edges of a bulk crystal in our DFT code, 2 runs (4 to 8 atoms): 6 to 14 s each on 16 vCPUs (AMD EPYC, Intel Xeon).", "r²SCAN+rVV10 relaxation of a slab in our DFT code, 3 runs (112 to 304 atoms): 104 to 648 s each on 16 vCPUs (AMD EPYC).", "r²SCAN+rVV10 single point of a slab in our DFT code, 3 runs (112 to 304 atoms): 44 to 528 s each on 16 vCPUs (AMD EPYC)."]}